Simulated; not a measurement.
{"property": "how strain changes a point defect's energies", "host": "zinc-blende GaP", "formula": "GaP", "defect": "Ru on a site of Ga", "symbol": "Ru_Ga", "method": "Plane-wave PAW DFT, in a supercell of 256 sites with one k-point away from Γ, Gaussian smearing of 0.01 eV and no symmetry, at 0 K and without vibrations, dispersion or spin–orbit coupling. Each charge starts from its own lowest site, structure and spin, which a search of many sites, rebonded shapes and random moves had found in r²SCAN and HSE06, without strain. Other low shapes or spins were tried again here, and any that came lower was taken. HSE06 relaxed the atoms to 0.005 eV/Å without strain, and to 0.01 at each strain of the series. DD-r²SCAN and r²SCAN each moved the atoms again, without strain. Each method has its own lattice and elastic constants, and its cutoff's middle is 390 eV in HSE06, 450 eV in DD-r²SCAN and 450 eV in r²SCAN. DD-r²SCAN is a dielectric-dependent global hybrid on r²SCAN, whose 10.7% of exact exchange is the inverse of r²SCAN's optical permittivity. G₀W₀ gives only the slope of the host's gap, on r²SCAN's orbitals and lattice and among 6×6×6 k-points. Each relaxed cell was searched for lower electronic states, with an open shell's net spin held. A strained one starts from the unstrained structure and magnetic order, so another form may come lower under strain. Dipoles come from the stress less the perfect supercell's, averaged over the defect's own symmetry. Charged formation energies have Kumagai and Oba's correction, with r²SCAN's static permittivity and its slope in the strain. Their dipoles take the band edge's own slope, in place of the program's estimated offset.", "known_error": "Against measurements, and as a share of their mean size, HSE06 missed the volumes of 12 dopants in Si, Ge, GaAs and diamond by 20% on average, the pressure shifts of 16 levels in Si, Ge, GaAs and InP by 19%, and the traceless dipoles of 6 defects in Si and diamond by 26%, with every clear sign right. Most of those levels' shifts are largely the band's own. No other host was checked, and so no oxide or nitride.", "definitions": "Strain and stress are positive in tension. The conventional cell's a lies along x and its b in the plane of x and y, and tensors are listed as xx, yy, zz, yz, xz and xy. The elastic dipole is minus the formation energy's slope in the strain, with the atoms' chemical potentials fixed. The relaxation volume is that energy's slope in the pressure, where 1 Å³ is 6.24 meV/GPa. It's the crystal's change of volume at a fixed number of sites. An atom's listed neighbours are only its nearest, and may leave out bonds that are over about a tenth longer. A charged defect's values depend on where its electrons go, and have the Fermi level tied to the valence band's top unless they name the conduction band. Where a strain splits either edge, dipoles and slopes take its mean, while the series takes the highest valence state and the lowest conduction one. Under biaxial strain the crystal is a film on the named plane with a free face, and under uniaxial stress a bar along the named direction with free sides, both by linear elasticity. Slopes are for the printed orientation under each equivalent plane or direction. The series takes at each sign the one that lowers the energy most, as if the defect could turn. Each charge is oriented and turned by itself, so the difference of two charges' printed slopes needn't be a level's.", "notes": ["At the charge -1: Another spin lay close in the search, so the spin is uncertain.", "By the search it can also take the charge -2, at which it wasn't strained.", "At a biaxial strain of +1% in HSE06, the charge -1 may have changed its form, as its energy is 28 meV lower than the stresses account for."], "host_crystal": {"space_group": "F-43m", "a_b_c_Å": {"HSE06": [5.465, 5.465, 5.465], "DD-r²SCAN": [5.444, 5.444, 5.444], "r²SCAN": [5.452, 5.452, 5.452]}, "volume_per_atom_Å3": {"HSE06": 20.4, "DD-r²SCAN": 20.17, "r²SCAN": 20.26}, "bulk_modulus_GPa": {"HSE06": 88, "DD-r²SCAN": 91, "r²SCAN": 88}, "elastic_constants_in_HSE06_GPa": {"C11": 142, "C12": 61, "C44": 72}, "band_gap_eV": {"HSE06": 2.27, "DD-r²SCAN": 2.35, "r²SCAN": 1.85}, "gap_under_pressure_meV_per_GPa": {"HSE06": -20.1, "DD-r²SCAN": -17.8, "r²SCAN": -19.1, "G₀W₀": -13.3}, "dipole_to_add_per_unit_charge_for_the_conduction_band_in_HSE06_eV": [-1.8, -1.8, -1.8, 0.0, 0.0, 0.0]}, "states": [{"charge": 1, "net_spin_μB": 0, "structure_in_HSE06": {"point_group_within_0.04_Å": "-43m", "in_words": "One Ru has 4 P at 2.27 Å, and lies on a site of Ga, which in the perfect crystal has 4 neighbours at a mean 2.37 Å.", "nearest_atoms_Å": ["Ru 0.00 0.00 0.00", "P 1.31 1.31 -1.31", "P 1.31 -1.31 1.31", "P -1.31 1.31 1.31", "P -1.31 -1.31 -1.31"]}, "Bader_charges_and_volumes_in_HSE06": "Ru +0.16 e and 19.6 Å³; the perfect host's Ga +0.97 e and 14.6 Å³; the perfect host's P -0.97 e and 26.2 Å³", "elastic_dipole_eV": {"HSE06": [-1.9, -1.9, -1.9, 0.0, 0.0, 0.0], "DD-r²SCAN": [-1.8, -1.8, -1.8, 0.0, 0.0, 0.0], "r²SCAN": [-1.7, -1.7, -1.7, 0.0, 0.0, 0.0]}, "relaxation_volume_Å3": {"HSE06": -3.5, "DD-r²SCAN": -3.2, "r²SCAN": -3.1}, "relaxation_volume_with_the_Fermi_level_at_the_conduction_band_Å3": {"HSE06": -6.8, "DD-r²SCAN": -6.0, "r²SCAN": -6.1}, "slopes_of_the_formation_energy": {"meV_per_%_of_biaxial_strain": {"(0 0 1), (0 1 0), (1 0 0)": {"HSE06": 22, "DD-r²SCAN": 21, "r²SCAN": 19}}, "meV_per_%_of_strain_under_uniaxial_stress": {"[1 1 0], [1 -1 0], [1 0 -1], [0 1 1], [0 1 -1], [1 0 1]": {"HSE06": 11, "DD-r²SCAN": 10, "r²SCAN": 9}}}}, {"charge": 0, "net_spin_μB": 1, "structure_in_HSE06": {"point_group_within_0.04_Å": "mm2", "in_words": "One Ru has 4 P at 2.28 to 2.29 Å, and lies on a site of Ga, which in the perfect crystal has 4 neighbours at a mean 2.37 Å. The largest moments, in μB, are 0.51 on Ru.", "nearest_atoms_Å": ["Ru 0.00 0.00 0.00", "P 1.28 -1.28 1.38", "P -1.28 1.28 1.38", "P -1.39 -1.39 -1.18", "P 1.39 1.39 -1.18"]}, "Bader_charges_and_volumes_in_HSE06": "Ru +0.17 e and 19.8 Å³", "elastic_dipole_eV": {"HSE06": [-1.5, -1.5, -4.5, 0.0, 0.0, 3.4], "DD-r²SCAN": [-1.3, -1.3, -4.3, 0.0, 0.0, 3.4], "r²SCAN": [-1.3, -1.3, -4.2, 0.0, 0.0, 3.3]}, "relaxation_volume_Å3": {"HSE06": -4.5, "DD-r²SCAN": -4.0, "r²SCAN": -4.1}, "slopes_of_the_formation_energy": {"meV_per_%_of_biaxial_strain": {"(0 0 1)": {"HSE06": -10, "DD-r²SCAN": -12, "r²SCAN": -10}, "(0 1 0), (1 0 0)": {"HSE06": 47, "DD-r²SCAN": 45, "r²SCAN": 44}}, "meV_per_%_of_strain_under_uniaxial_stress": {"[1 1 0]": {"HSE06": -39, "DD-r²SCAN": -41, "r²SCAN": -38}, "[1 -1 0]": {"HSE06": 30, "DD-r²SCAN": 29, "r²SCAN": 28}, "[1 0 -1], [0 1 1], [0 1 -1], [1 0 1]": {"HSE06": 23, "DD-r²SCAN": 22, "r²SCAN": 21}}}}, {"charge": -1, "net_spin_μB": 2, "structure_in_HSE06": {"point_group_within_0.04_Å": "3m", "in_words": "One Ru has 4 P at 2.27 to 2.31 Å, and lies on a site of Ga, which in the perfect crystal has 4 neighbours at a mean 2.37 Å. The largest moments, in μB, are 1.08 on Ru, 0.12 on P, 0.12 on P and 0.12 on P.", "nearest_atoms_Å": ["Ru 0.00 0.00 0.00", "P 1.31 -1.31 1.31", "P -1.28 -1.44 -1.28", "P 1.44 1.28 -1.28", "P -1.28 1.28 1.44"]}, "Bader_charges_and_volumes_in_HSE06": "Ru +0.15 e and 20.3 Å³", "elastic_dipole_eV": {"HSE06": [-2.0, -2.0, -2.0, 2.2, -2.2, 2.2], "DD-r²SCAN": [-1.8, -1.8, -1.8, 2.2, -2.2, 2.2], "r²SCAN": [-1.9, -1.9, -1.9, 2.1, -2.1, 2.1]}, "relaxation_volume_Å3": {"HSE06": -3.6, "DD-r²SCAN": -3.2, "r²SCAN": -3.6}, "relaxation_volume_with_the_Fermi_level_at_the_conduction_band_Å3": {"HSE06": -0.4, "DD-r²SCAN": -0.4, "r²SCAN": -0.5}, "slopes_of_the_formation_energy": {"meV_per_%_of_biaxial_strain": {"(0 0 1), (0 1 0), (1 0 0)": {"HSE06": 23, "DD-r²SCAN": 21, "r²SCAN": 22}}, "meV_per_%_of_strain_under_uniaxial_stress": {"[1 1 0], [1 0 -1], [0 1 1]": {"HSE06": -11, "DD-r²SCAN": -12, "r²SCAN": -11}, "[1 -1 0], [0 1 -1], [1 0 1]": {"HSE06": 33, "DD-r²SCAN": 33, "r²SCAN": 33}}}}], "levels": [{"transition": "(+1/0)", "above_the_valence_band_eV": {"HSE06": 0.86, "DD-r²SCAN": 0.9, "r²SCAN": 0.72}, "growth_of_its_distance_from_the_valence_band_meV_per_GPa": {"HSE06": -6, "DD-r²SCAN": -5, "r²SCAN": -6}, "growth_of_its_distance_from_the_conduction_band_meV_per_GPa": {"HSE06": -14, "DD-r²SCAN": -13, "r²SCAN": -13}}, {"transition": "(0/-1)", "above_the_valence_band_eV": {"HSE06": 1.37, "DD-r²SCAN": 1.41, "r²SCAN": 1.18}, "growth_of_its_distance_from_the_valence_band_meV_per_GPa": {"HSE06": 5, "DD-r²SCAN": 5, "r²SCAN": 3}, "growth_of_its_distance_from_the_conduction_band_meV_per_GPa": {"HSE06": -26, "DD-r²SCAN": -23, "r²SCAN": -22}}], "agreement_of_the_methods": "Each of the defect's volumes and slopes has 3 methods. Of the 18 that aren't close to zero, they agree on every sign, and their range is a median 11% of the largest size. They agree on the order of the charges' volumes.", "series_in_HSE06": {"hydrostatic_pressure": {"volume_change_%": [-1.5, 0.0, 1.5], "pressure_GPa": [1.36, 0.0, -1.27], "band_gap_eV": [2.246, 2.271, 2.295], "charge_+1": {"change_in_formation_energy_meV": [-30, 0, 30], "the_same_at_the_conduction_band_meV": [-55, 0, 54], "mean_distance_from_Ru_to_its_4_nearest_P_Å": [2.26, 2.268, 2.275]}, "charge_0": {"change_in_formation_energy_meV": [-38, 0, 37], "mean_distance_from_Ru_to_its_4_nearest_P_Å": [2.277, 2.285, 2.294]}, "charge_-1": {"change_in_formation_energy_meV": [-30, 0, 28], "mean_distance_from_Ru_to_its_4_nearest_P_Å": [2.292, 2.302, 2.311]}, "(+1/0)_above_the_valence_band_eV": [0.857, 0.864, 0.872], "(0/-1)_above_the_valence_band_eV": [1.38, 1.372, 1.364]}, "biaxial_strain_on_(0 0 1)_unless_another_is_named": {"strain_%": [-2.0, -1.0, 0.0, 1.0, 2.0], "stress_GPa": [-3.21, -1.55, 0.0, 1.46, 2.82], "volume_change_per_unit_strain": 1.14, "band_gap_eV": [2.046, 2.16, 2.271, 2.114, 1.959], "rise_of_the_valence_top_beyond_its_mean_slope_meV": [81, 38, 0, 71, 139], "what_spin–orbit_coupling_would_add_to_that_rise_meV": [0, 0, 0, -18, -24], "charge_+1": {"change_in_formation_energy_meV": [30, 15, 0, 92, 179], "the_same_at_the_conduction_band_meV": [-195, -96, 0, -65, -133], "mean_distance_from_Ru_to_its_4_nearest_P_Å": [2.256, 2.262, 2.268, 2.274, 2.279]}, "charge_0": {"plane": ["(0 1 0)", "(0 1 0)", null, "(0 0 1)", "(0 0 1)"], "change_in_formation_energy_meV": [-144, -60, 0, -10, -19], "mean_distance_from_Ru_to_its_4_nearest_P_Å": [2.273, 2.279, 2.285, 2.292, 2.299]}, "charge_-1": {"change_in_formation_energy_meV": [-184, -80, 0, -113, -230], "mean_distance_from_Ru_to_its_4_nearest_P_Å": [2.288, 2.295, 2.302, 2.31, 2.318]}, "(+1/0)_above_the_valence_band_eV": [0.69, 0.79, 0.864, 0.763, 0.667], "(0/-1)_above_the_valence_band_eV": [1.332, 1.351, 1.372, 1.269, 1.161]}, "uniaxial_stress_along_[1 1 0]_unless_another_is_named": {"strain_%": [-1.0, 0.0, 1.0], "stress_GPa": [-1.5, 0.0, 1.44], "volume_change_per_unit_strain": 0.56, "band_gap_eV": [2.175, 2.271, 2.183], "rise_of_the_valence_top_beyond_its_mean_slope_meV": [60, 0, 34], "what_spin–orbit_coupling_would_add_to_that_rise_meV": [-17, 0, -6], "charge_+1": {"change_in_formation_energy_meV": [48, 0, 44], "the_same_at_the_conduction_band_meV": [-48, 0, -44], "mean_distance_from_Ru_to_its_4_nearest_P_Å": [2.265, 2.268, 2.271]}, "charge_0": {"direction": ["[1 -1 0]", null, "[1 1 0]"], "change_in_formation_energy_meV": [-31, 0, -39], "mean_distance_from_Ru_to_its_4_nearest_P_Å": [2.283, 2.285, 2.289]}, "charge_-1": {"direction": ["[1 -1 0]", null, "[1 1 0]"], "change_in_formation_energy_meV": [-107, 0, -47], "mean_distance_from_Ru_to_its_4_nearest_P_Å": [2.299, 2.302, 2.306]}, "(+1/0)_above_the_valence_band_eV": [0.785, 0.864, 0.782], "(0/-1)_above_the_valence_band_eV": [1.296, 1.372, 1.364]}}, "run_times": ["HSE06 relaxation and search for lower states of the perfect supercell, in the DFT code (256 atoms): 56 s on one H200.", "HSE06 relaxation and search for lower states, in the DFT code, 4 runs (256 atoms): 66 to 135 s each on one H100.", "HSE06 relaxations and searches for lower states under strain of the perfect supercell, in the DFT code, 4 runs (256 atoms): 96 to 179 s each on one H200.", "HSE06 relaxations and searches for lower states under strain of the perfect supercell, in the DFT code (256 atoms): 179 s on one H100.", "HSE06 relaxations and searches for lower states under strain, in the DFT code, 3 runs (256 atoms): 465 to 651 s each on one H100.", "r²SCAN relaxation and search for lower states of the perfect supercell, in the DFT code (256 atoms): 176 s on 32 vCPUs (AMD EPYC).", "r²SCAN relaxation, in the DFT code, 2 runs (256 atoms): 154 to 410 s each on 16 vCPUs (AMD EPYC, AMD EPYC 9755).", "HSE06 relaxation, in the DFT code, 2 runs (256 atoms): 19 to 32 s each on one H100.", "DD-r²SCAN relaxation and search for lower states of the perfect supercell, in the DFT code (256 atoms): 72 s on one H100.", "DD-r²SCAN relaxation and search for lower states, in the DFT code, 3 runs (256 atoms): 87 to 107 s each on one H100.", "r²SCAN relaxation and search for lower states, in the DFT code, 3 runs (256 atoms): 255 to 316 s each on 32 vCPUs (AMD EPYC, Intel Xeon)."]}